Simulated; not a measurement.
{"material": "Fd-3m Si(111) on P6₃/m Si₃N₄(0001)", "family": "junctions of semiconductors and insulators", "design": {"substrate": "Si3N4", "film": "Si", "fit": 1}, "method": "One abrupt interface between two stoichiometric slabs in vacuum, at 0 K, with the film strained to the substrate. Indices are on the axes of each space group's standard setting. Each crystal was relaxed beforehand in r²SCAN+rVV10 in VASP. The learned potential PET-MAD ranked its faces and endings, and with D3 chose the arrangement, and but for magnetic metals and some other magnets set the film's thinning and inner displacements and each slab's far face, which DFT holds as they are. r²SCAN+rVV10 in our DFT code (PAW, 480 eV, dipole correction) relaxed up to 6 Å on each side of the interface, and the same atoms of each slab alone, for up to three pairs of endings. The values are those of the pair with the highest work of separation less the cost of its two cuts, which is the potential's less what the bare slabs gain in DFT. A bare slab of diamond, Si, Ge or SiC is then run again, as a single point, from parallel and opposed spins on its atoms that lack a fourth neighbour. If that lowers it by over 0.02 J/m², the joined cell is run from the same start. A cell that spin lowers by over 0.005 J/m², and leaves with a force of over 0.3 eV/Å, is relaxed again with it, and each cell's lowest state counts. That is done for the first pair of endings, and for any other that trails it by less than the first's bare slabs gain plus 0.15 J/m², and their ranking then counts each joined cell's gain too. Band edges are those of the unstrained bulk crystals in HSE06, plus any spin–orbit shift, lined up by the atoms' potentials in each slab's middle, and followed to the interface along any field there.", "check_against_measurements": {"summary": "The valence offsets were compared with published measurements on 103 pairs, whatever face was measured, and the conduction offsets on 40, many of them derived from measured gaps. They were 0.91 and 0.93 eV off (root mean square). Half of the valence offsets were within 0.38 eV, but 19 missed by over 1 eV, and the worst by 3.9 eV. Sorted afterwards, those with a face that is said to be made neutral by a partly filled plane, or with a warning of a field, did no better than predicting no change, and those with a gap of over 6 eV were about 1.2 eV off. The work and the dipole are unchecked. About a fifth of the library was added after this comparison: most of its magnets, ordered alloys and semimetals, every crystal of over 24 atoms, and those with Pr, Nd or a noble gas.", "properties": {"valence offset": {"bar": "missed, with a mean error in a change of 0.92 eV, against a bar of 0.35 and 1.76 for predicting no change", "least_change_taken_as_resolved": "0.95 eV"}, "conduction offset": {"bar": "missed, with a mean error in a change of 0.70 eV, against a bar of 0.35 and 1.42 for predicting no change", "least_change_taken_as_resolved": "0.95 eV"}}}, "known_limit": "Our DFT code often warns that a k-mesh, which is shifted off Γ, lacks the crystal's symmetry. For 107 bulk crystals with that warning, the HSE06 gaps were within 0.1 eV of VASP's. Its effect on the slabs is untested.", "warnings": ["Nothing tests how far the two crystals would react in time, or whether this interface could be grown. Other faces, endings or oxygen contents can give very different values."], "caution": "Some of these results are doubtful; see the notes after them.", "substrate": {"formula": "Si3N4", "space_group": "P6_3/m", "lattice_lengths_A": [7.597, 7.597, 2.903], "face": "(0001)", "cells_in_the_ending": 1, "outer_planes_before_relaxing": "Si₃N₄, Si₃N₄ at 1.5 Å, Si₃N₄ at 2.9 Å", "on_the_relaxed_bare_face": "each element's outermost atom lies at a depth of 0.0 Å for N and 0.5 Å for Si", "hse06_gap_eV": 5.78, "r2scan_rvv10_gap_without_spin_orbit_coupling_eV": 4.97, "spin_orbit_coupling_included": false, "bare_ionisation_energy_eV": 6.81, "bare_electron_affinity_eV": 1.03}, "film": {"formula": "Si", "space_group": "Fd-3m", "lattice_lengths_A": [5.431, 5.431, 5.431], "face": "(111)", "cells_in_the_ending": 1, "outer_planes_before_relaxing": "Si, Si at 0.8 Å", "note": "The lattice lengths are the unstrained crystal's, and the bare levels the strained film's.", "hse06_gap_eV": 1.12, "r2scan_rvv10_gap_without_spin_orbit_coupling_eV": 0.72, "spin_orbit_coupling_included": false, "bare_ionisation_energy_eV": 5.11, "bare_electron_affinity_eV": 4.0}, "fit": "4 cells of Si(111) on 1 of Si₃N₄(0001), with [1-10] along [11-20], in 50.0 Å² and 159 atoms; the film is strained by −1.1% and −1.1% in the plane and +0.6% along its normal", "values": {"valence_offset_eV": 1.72, "conduction_offset_eV": -2.95, "work_of_separation_J_per_m2": 2.73, "shortest_distance_across_A": 1.84, "interface_dipole_eV": 0.02, "alignment": "straddling (type I), with the lower conduction edge in Si and the higher valence edge in Si"}, "standard_errors": {}, "definitions": {"valence_offset_eV": "The film's valence edge less the substrate's.", "conduction_offset_eV": "The film's conduction edge less the substrate's.", "work_of_separation_J_per_m2": "The energy to part the interface into two relaxed slabs, with the film still strained.", "shortest_distance_across_A": "The shortest distance between an atom of the substrate and one of the film.", "interface_dipole_eV": "How far joining raises the film's levels against the substrate's, from where a common vacuum level puts them."}, "search": ["the learned potential PET-MAD, with D3's dispersion, relaxed 32 placings, and has a work of separation of 2.82 J/m² for this one", "Si₃N₄ ends, before relaxing and in one cell of its face, in Si₃N₄, Si₃N₄ at 1.5 Å, Si₃N₄ at 2.9 Å", "Si ends, before relaxing and in one cell of its face, in Si, Si at 0.8 Å", "the far face of Si, away from the interface, is capped with hydrogen, which the count of atoms includes"], "other_endings": [], "bonding": "shortest distance across 1.84 Å (Si–N, the film's atom first); contacts within 1.17 times their covalent radii and 0.7 Å of both atoms' shortest: Si–N 8.0 per nm² at 1.84–1.91 Å, Si–Si 6.0 per nm² at 2.44–2.45 Å", "structure": {"cell_A": [[7.597, 0.0, 0.0], [-3.799, 6.579, 0.0], [0.0, 0.0, 57.6]], "symbols": "Si Si Si N N N N Si Si Si N N N N Si Si Si N N N N Si Si Si N N N N Si Si Si N N N N Si Si Si N N N N Si Si Si N N N N Si Si Si N N N N Si Si Si N N N N Si Si Si N N N N Si Si Si N N N N Si Si Si N N N N Si Si Si N N N N Si Si Si Si Si Si Si Si Si Si Si Si Si Si Si Si H Si Si Si Si Si Si Si Si Si Si Si Si Si Si Si Si H Si Si Si Si Si Si Si Si Si Si Si Si Si Si Si Si H Si Si Si Si Si Si Si Si Si Si Si Si Si Si Si Si H", "substrate_atoms": 91, "positions_from_the_learned_potential_A": [[0.04, 2.71, 7.36], [-1.48, 5.19, 7.36], [1.43, 5.27, 7.36], [-0.0, 4.39, 6.89], [1.41, 1.93, 7.09], [4.76, 4.4, 7.09], [5.22, 0.26, 7.09], [3.98, 3.91, 8.49], [5.19, 1.18, 8.49], [2.23, 1.5, 8.49], [3.8, 2.19, 8.55], [2.34, 4.55, 8.59], [-1.04, 2.27, 8.59], [-1.32, 6.34, 8.59], [-0.19, 2.65, 10.06], [-1.41, 5.41, 10.07], [1.59, 5.1, 10.07], [-0.0, 4.39, 10.01], [1.38, 1.91, 10.01], [4.76, 4.43, 10.01], [5.25, 0.24, 10.01], [4.01, 3.91, 11.48], [5.18, 1.16, 11.48], [2.21, 1.52, 11.48], [3.8, 2.19, 11.48], [2.42, 4.6, 11.49], [-1.02, 2.19, 11.49], [-1.39, 6.37, 11.49], [-0.22, 2.67, 12.93], [-1.38, 5.43, 12.93], [1.59, 5.06, 12.93], [-0.0, 4.39, 12.93], [1.37, 1.97, 12.93], [4.82, 4.41, 12.93], [5.2, 0.2, 12.93], [4.01, 3.91, 14.38], [5.18, 1.15, 14.38], [2.21, 1.52, 14.38], [3.8, 2.19, 14.38], [2.43, 4.61, 14.38], [-1.02, 2.17, 14.38], [-1.41, 6.38, 14.38], [-0.22, 2.67, 15.83], [-1.38, 5.43, 15.83], [1.59, 5.06, 15.83], [-0.0, 4.39, 15.83], [1.37, 1.97, 15.83], [4.82, 4.41, 15.83], [5.2, 0.2, 15.83], [4.01, 3.91, 17.29], [5.18, 1.15, 17.29], [2.21, 1.52, 17.29], [3.8, 2.19, 17.29], [2.43, 4.61, 17.29], [-1.02, 2.17, 17.29], [-1.41, 6.38, 17.29], [-0.22, 2.67, 18.74], [-1.38, 5.43, 18.74], [1.59, 5.06, 18.74], [-0.0, 4.39, 18.74], [1.37, 1.97, 18.74], [4.82, 4.41, 18.74], [5.2, 0.2, 18.74], [4.0, 3.91, 20.18], [5.18, 1.16, 20.18], [2.21, 1.51, 20.18], [3.8, 2.19, 20.21], [2.42, 4.61, 20.18], [-1.01, 2.17, 20.18], [-1.41, 6.37, 20.18], [-0.18, 2.67, 21.62], [-1.39, 5.4, 21.62], [1.58, 5.08, 21.62], [0.0, 4.39, 21.65], [1.39, 1.95, 21.64], [4.79, 4.41, 21.65], [5.22, 0.23, 21.64], [3.97, 3.92, 23.1], [5.21, 1.18, 23.1], [2.22, 1.48, 23.1], [3.8, 2.19, 23.19], [2.37, 4.57, 23.05], [-1.02, 2.24, 23.04], [-1.35, 6.34, 23.05], [-0.24, 2.53, 24.56], [-1.49, 5.52, 24.56], [1.73, 5.11, 24.57], [0.0, 4.38, 24.85], [1.35, 1.82, 24.55], [4.7, 4.51, 24.55], [5.35, 0.26, 24.55], [1.91, 5.48, 49.21], [1.91, 3.29, 48.44], [1.91, 3.29, 46.09], [3.81, 4.38, 45.29], [3.8, 4.38, 42.95], [1.9, 5.48, 42.15], [1.9, 5.48, 39.79], [1.9, 3.28, 38.99], [1.9, 3.28, 36.64], [3.8, 4.38, 35.83], [3.8, 4.38, 33.48], [1.9, 5.48, 32.68], [1.9, 5.48, 30.31], [1.91, 3.27, 29.54], [1.94, 3.11, 27.22], [3.64, 4.47, 26.05], [1.91, 5.48, 50.71], [-1.89, 5.48, 49.21], [-1.89, 3.29, 48.44], [-1.89, 3.29, 46.09], [0.01, 4.38, 45.29], [-0.0, 4.38, 42.95], [-1.9, 5.48, 42.15], [-1.9, 5.48, 39.79], [5.7, 3.28, 38.99], [5.7, 3.28, 36.64], [-0.0, 4.38, 35.83], [-0.0, 4.38, 33.48], [-1.9, 5.48, 32.68], [-1.91, 5.49, 30.31], [5.66, 3.28, 29.54], [5.52, 3.35, 27.21], [0.0, 4.39, 26.73], [-1.89, 5.48, 50.71], [3.81, 2.19, 49.21], [0.01, 6.58, 48.44], [0.01, 6.58, 46.09], [5.7, 1.09, 45.29], [5.7, 1.09, 42.95], [3.8, 2.19, 42.15], [3.8, 2.19, 39.79], [-0.0, 6.57, 38.99], [-0.0, 6.57, 36.64], [5.7, 1.09, 35.83], [5.7, 1.09, 33.48], [3.8, 2.19, 32.68], [3.79, 2.19, 30.37], [3.8, 0.03, 29.53], [3.94, 0.13, 27.21], [5.86, 1.2, 26.05], [3.81, 2.19, 50.71], [0.01, 2.19, 49.21], [-3.79, 6.58, 48.44], [-3.79, 6.58, 46.09], [1.91, 1.09, 45.29], [1.9, 1.09, 42.95], [-0.0, 2.19, 42.15], [-0.0, 2.19, 39.79], [3.8, 6.57, 38.99], [3.8, 6.57, 36.64], [1.9, 1.09, 35.83], [1.9, 1.09, 33.48], [-0.0, 2.19, 32.68], [-0.01, 2.19, 30.32], [3.79, 6.58, 29.48], [-0.0, 0.0, 27.11], [1.91, 0.92, 26.06], [0.01, 2.19, 50.71]], "relaxed_positions_A": [[0.04, 2.71, 7.36], [-1.48, 5.19, 7.36], [1.43, 5.27, 7.36], [-0.0, 4.39, 6.89], [1.41, 1.93, 7.09], [4.76, 4.4, 7.09], [5.22, 0.26, 7.09], [3.98, 3.91, 8.49], [5.19, 1.18, 8.49], [2.23, 1.5, 8.49], [3.8, 2.19, 8.55], [2.34, 4.55, 8.59], [-1.04, 2.27, 8.59], [-1.32, 6.34, 8.59], [-0.19, 2.65, 10.06], [-1.41, 5.41, 10.07], [1.59, 5.1, 10.07], [-0.0, 4.39, 10.01], [1.38, 1.91, 10.01], [4.76, 4.43, 10.01], [5.25, 0.24, 10.01], [4.01, 3.91, 11.48], [5.18, 1.16, 11.48], [2.21, 1.52, 11.48], [3.8, 2.19, 11.48], [2.42, 4.6, 11.49], [-1.02, 2.19, 11.49], [-1.39, 6.37, 11.49], [-0.22, 2.67, 12.93], [-1.38, 5.43, 12.93], [1.59, 5.06, 12.93], [0.0, 4.39, 12.93], [1.37, 1.97, 12.93], [4.82, 4.41, 12.93], [5.2, 0.2, 12.93], [4.01, 3.91, 14.38], [5.18, 1.15, 14.38], [2.21, 1.52, 14.38], [3.8, 2.19, 14.38], [2.43, 4.61, 14.38], [-1.02, 2.17, 14.38], [-1.41, 6.38, 14.38], [-0.22, 2.67, 15.83], [-1.38, 5.43, 15.83], [1.59, 5.06, 15.83], [0.0, 4.39, 15.83], [1.37, 1.97, 15.83], [4.82, 4.41, 15.83], [5.2, 0.2, 15.83], [4.01, 3.91, 17.29], [5.18, 1.15, 17.29], [2.21, 1.52, 17.29], [3.8, 2.19, 17.29], [2.43, 4.61, 17.29], [-1.02, 2.17, 17.29], [-1.41, 6.38, 17.29], [-0.22, 2.67, 18.74], [-1.38, 5.43, 18.74], [1.59, 5.06, 18.74], [0.0, 4.39, 18.74], [1.37, 1.97, 18.74], [4.82, 4.41, 18.74], [5.2, 0.2, 18.74], [4.0, 3.91, 20.19], [5.18, 1.16, 20.19], [2.21, 1.51, 20.19], [3.8, 2.19, 20.2], [2.42, 4.62, 20.19], [-1.01, 2.18, 20.19], [-1.41, 6.37, 20.19], [-0.19, 2.68, 21.63], [-1.39, 5.4, 21.63], [1.57, 5.08, 21.63], [-0.0, 4.39, 21.65], [1.39, 1.95, 21.66], [4.79, 4.41, 21.66], [5.22, 0.23, 21.66], [3.97, 3.92, 23.12], [5.2, 1.18, 23.12], [2.22, 1.48, 23.12], [3.8, 2.19, 23.2], [2.36, 4.57, 23.06], [-1.02, 2.25, 23.06], [-1.34, 6.34, 23.06], [-0.25, 2.53, 24.59], [-1.49, 5.53, 24.59], [1.73, 5.1, 24.59], [-0.0, 4.39, 24.88], [1.34, 1.81, 24.57], [4.69, 4.52, 24.57], [5.36, 0.26, 24.57], [1.91, 5.49, 49.28], [1.91, 3.3, 48.5], [1.91, 3.3, 46.16], [3.81, 4.39, 45.36], [3.8, 4.39, 43.01], [1.9, 5.49, 42.21], [1.9, 5.49, 39.86], [1.9, 3.29, 39.06], [1.9, 3.29, 36.7], [3.8, 4.39, 35.9], [3.8, 4.39, 33.55], [1.9, 5.49, 32.74], [1.91, 5.47, 30.38], [1.91, 3.26, 29.6], [1.96, 3.09, 27.26], [3.6, 4.5, 26.06], [1.91, 5.49, 50.77], [-1.89, 5.49, 49.28], [-1.89, 3.3, 48.5], [-1.89, 3.3, 46.16], [0.01, 4.39, 45.36], [-0.0, 4.39, 43.01], [-1.9, 5.49, 42.21], [-1.9, 5.49, 39.86], [5.69, 3.29, 39.06], [5.69, 3.29, 36.7], [-0.0, 4.39, 35.9], [-0.0, 4.39, 33.55], [-1.9, 5.49, 32.74], [-1.9, 5.5, 30.38], [5.66, 3.29, 29.6], [5.49, 3.34, 27.26], [-0.0, 4.38, 26.79], [-1.89, 5.49, 50.77], [3.81, 2.2, 49.28], [0.01, 6.59, 48.5], [0.01, 6.59, 46.16], [5.7, 1.1, 45.36], [5.69, 1.1, 43.01], [3.8, 2.2, 42.21], [3.8, 2.2, 39.86], [-0.0, 6.58, 39.06], [-0.0, 6.58, 36.7], [5.69, 1.1, 35.9], [5.69, 1.1, 33.55], [3.8, 2.2, 32.74], [3.79, 2.19, 30.44], [3.82, 0.03, 29.6], [3.94, 0.15, 27.27], [5.9, 1.22, 26.05], [3.81, 2.2, 50.77], [0.01, 2.2, 49.28], [-3.79, 6.59, 48.5], [-3.79, 6.59, 46.16], [1.91, 1.1, 45.36], [1.9, 1.1, 43.01], [-0.0, 2.2, 42.21], [-0.0, 2.2, 39.86], [3.8, 6.58, 39.06], [3.8, 6.58, 36.7], [1.9, 1.1, 35.9], [1.9, 1.1, 33.55], [-0.0, 2.2, 32.74], [-0.02, 2.19, 30.38], [3.8, 6.58, 29.53], [0.0, 0.01, 27.16], [1.9, 0.88, 26.06], [0.01, 2.2, 50.77]], "largest_force_eV_per_A": 0.044}, "spins_of_the_dangling_bonds": ["from a start with opposed spins, and in our DFT code's spheres, the 4 atoms with dangling bonds on Si's joining face keep 0.22 µB, of both signs, when it's bare, and next to none in the joined cell", "spin on the dangling bonds of its joining face lowers Si's bare slab by 0.23 J/m², once it's relaxed again", "starting the dangling bonds with spin lowers the joined cell by next to nothing"], "notes_on_the_results": {"warnings": ["Alone, the slab of Si isn't fully reconstructed, and only its spins keep states out of the depths of its gap. Its bare levels, the dipole and the work may therefore be far from a real surface's, and so may the line-up where the crystals hardly bond.", "The joined cell has next to no gap in r²SCAN, so the offsets depend on how the states there are filled.", "The dangling bonds' spins were started only in the collinear ways that the method names, on structures that were found without them. r²SCAN often favours magnetism too much, and the real face may have none."]}, "run_times": ["structure search with the learned potential PET-MAD and D3 (159 atoms): 503 s on 16 vCPUs (AMD EPYC).", "r²SCAN+rVV10 potentials and edges of a bulk crystal in our DFT code, 2 runs (2 to 14 atoms): 5 to 7 s each on 16 vCPUs (AMD EPYC, Intel Xeon).", "HSE06 band edges of a bulk crystal in our DFT code, 2 runs (2 to 14 atoms): 6 to 12 s each on 16 vCPUs (AMD EPYC, Intel Xeon).", "r²SCAN+rVV10 relaxation of a slab in our DFT code, 3 runs (68 to 159 atoms): 70 to 342 s each on 16 vCPUs (AMD EPYC, Intel Xeon).", "r²SCAN+rVV10 single point of a slab in our DFT code, 3 runs (68 to 159 atoms): 31 to 111 s each on 16 vCPUs (AMD EPYC).", "r²SCAN+rVV10 single point of a slab, from further starts of its spins, in our DFT code, 4 runs (68 to 159 atoms): 45 to 1,128 s each on 16 vCPUs (AMD EPYC, Intel Xeon).", "r²SCAN+rVV10 relaxation of a slab, from further starts of its spins, in our DFT code (68 atoms): 462 s on 16 vCPUs (AMD EPYC).", "HSE06 band edges of Si₃N₄, at listed points and over the zone, in our DFT code (14 atoms): 13 s on 16 vCPUs (Intel Xeon).", "HSE06 band edges of Si, at listed points and over the zone, in our DFT code (2 atoms): 7 s on 16 vCPUs (AMD EPYC)."]}